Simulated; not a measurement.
{"series": "Ru in place of Ta at the dislocations of Ta", "what_changes": "the dislocation", "about": "These values are gathered from the members' own records, and the series may have further members that aren't given here. A pair of members is compared in the methods that have both. The methods disagree on it if two put it in opposite orders, each by more than any stated margin, and it's otherwise too close to tell if one is within that margin. Signs are counted likewise. A percentage is null where the mean size is within the margin. Agreement between methods doesn't show that they're right.", "quantities": [{"quantity": "the binding energy at the best place found, in eV (positive for attraction)", "methods_and_checks": ["Plane-wave PAW DFT, on periodic arrays of dislocations 1 to 4 nm apart. PBEsol relaxed the structures, or RPBE those of Fe, Co and Ni, and the other methods are single points. This kind of calculation narrowly missed its check against measurements. r²SCAN gave 9 of 13 bindings within a factor of 1.5 (median error 18%), while H in Al, N in Fe, O in Ta and Ag in Al were 36 to 70% too weak. Differences between like cases had 13 of 16 signs right, but a median error of 53%, where 50% was allowed. That covers only the hosts Al, Fe, Ni, Cu, Ag, Ta and W."], "members": [{"member": "1/2⟨111⟩ 71° mixed dislocation", "PBEsol": 0.29, "r²SCAN": 0.32, "RPBE": 0.33}, {"member": "1/2⟨111⟩ edge dislocation", "PBEsol": 0.22, "r²SCAN": 0.24, "RPBE": 0.25}, {"member": "1/2⟨111⟩ screw dislocation", "note": "Its record lists doubts.", "PBEsol": -0.04, "r²SCAN": -0.03, "RPBE": -0.02}, {"member": "⟨100⟩ edge dislocation", "PBEsol": 0.7, "r²SCAN": 0.73, "RPBE": 0.72}], "agreement": {"margin": 0.03, "all methods": {"on_each_member's_sign": {"agree": 3, "disagree": 0, "too_close_to_tell": 1}, "on_each_pair's_order": {"agree": 6, "disagree": 0}}, "r²SCAN against PBEsol": {"on_each_member's_sign": {"agree": 3, "disagree": 0, "too_close_to_tell": 1}, "on_each_pair's_order": {"agree": 6, "disagree": 0}, "mean_difference": 0.0225, "mean_absolute_difference_as_percent_of_the_mean_size": 7.2, "mean_absolute_difference_in_changes_between_members_as_percent_of_their_mean_size": 3.1}, "RPBE against PBEsol": {"on_each_member's_sign": {"agree": 3, "disagree": 0, "too_close_to_tell": 1}, "on_each_pair's_order": {"agree": 6, "disagree": 0}, "mean_difference": 0.0275, "mean_absolute_difference_as_percent_of_the_mean_size": 8.8, "mean_absolute_difference_in_changes_between_members_as_percent_of_their_mean_size": 3.1}}}]}